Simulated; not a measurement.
{"series": "Light impurities in TiSi₂, at Si vacancies", "what_changes": "the guest", "about": "These values are gathered from the members' own records, and the series may have further members that aren't given here. A pair of members is compared in the methods that have both. The methods disagree on it if two put it in opposite orders, each by more than any stated margin, and it's otherwise too close to tell if one is within that margin. Signs are counted likewise. A percentage is null where the mean size is within the margin. Agreement between methods doesn't show that they're right.", "quantities": [{"quantity": "the static solution energy from the guest's element, with the removed atom going to its own pure element, in eV", "methods_and_checks": ["Calculated in VASP, in an ideal crystal, at r²SCAN's structures, which began from learned potentials' searches. The other methods are single points. We found no sound measurement for this sort of guest and host, so these values are unchecked."], "members": [{"member": "H", "note": "The guest's element is taken as H₂ gas.", "r²SCAN": 2.24, "r²SCAN+rVV10": 2.33, "PBEsol": 2.51, "RPBE": 2.32}, {"member": "He", "note": "The guest's element is taken as He gas.", "r²SCAN": 3.75, "r²SCAN+rVV10": 3.86, "PBEsol": 4.12, "RPBE": 3.82}, {"member": "B", "note": "The guest's element is taken as α-rhombohedral B.", "r²SCAN": 1.79, "r²SCAN+rVV10": 1.87, "PBEsol": 2.19, "RPBE": 1.84}, {"member": "C", "note": "The guest's element is taken as diamond, which is not its standard state.", "r²SCAN": 2.94, "r²SCAN+rVV10": 3.05, "PBEsol": 3.41, "RPBE": 2.98}, {"member": "N", "note": "The guest's element is taken as N₂ gas.", "r²SCAN": 1.9, "r²SCAN+rVV10": 1.89, "PBEsol": 2.15, "RPBE": 2.29}, {"member": "O", "note": "The guest's element is taken as O₂ gas.", "r²SCAN": -0.59, "r²SCAN+rVV10": -0.58, "PBEsol": -0.14, "RPBE": -0.09}, {"member": "F", "note": "The guest's element is taken as F₂ gas.", "r²SCAN": -0.73, "r²SCAN+rVV10": -0.71, "PBEsol": -0.1, "RPBE": -0.21}, {"member": "P", "note": "The guest's element is taken as P₂ gas, which is not its standard state. In the lowest interstitial at least one of the host's atoms has left its own site, which may take a high barrier. The values assume that such an atom stays near, though it may go off altogether and leave the guest with a vacancy. By the quicker settings, the guest in the undisturbed crystal lies about 0.3 eV higher, and would have a higher solution energy, a stronger binding to vacancies and perhaps a lower barrier, by up to that much. Its own record lists a doubt.", "r²SCAN": -1.45, "r²SCAN+rVV10": -1.62, "PBEsol": -1.63, "RPBE": -1.03}, {"member": "S", "note": "The guest's element is taken as S₂ gas, which is not its standard state. In the lowest interstitial at least one of the host's atoms has left its own site, which may take a high barrier. The values assume that such an atom stays near, though it may go off altogether and leave the guest with a vacancy. Its own record lists a doubt.", "r²SCAN": -0.84, "r²SCAN+rVV10": -1.02, "PBEsol": -1.05, "RPBE": -0.41}, {"member": "Cl", "note": "The guest's element is taken as Cl₂ gas.", "r²SCAN": 1.02, "r²SCAN+rVV10": 0.88, "PBEsol": 1.08, "RPBE": 1.53}, {"member": "Ar", "note": "The guest's element is taken as Ar gas. Its own record lists a doubt.", "r²SCAN": 6.3, "r²SCAN+rVV10": 6.21, "PBEsol": 6.33, "RPBE": 6.67}, {"member": "Br", "note": "The guest's element is taken as Br₂ gas, which is not its standard state.", "r²SCAN": 1.65, "r²SCAN+rVV10": 1.48, "PBEsol": 1.5, "RPBE": 2.07}, {"member": "I", "note": "The guest's element is taken as I₂ gas, which is not its standard state. Its own record lists a doubt.", "r²SCAN": 2.63, "r²SCAN+rVV10": 2.4, "PBEsol": 2.22, "RPBE": 2.9}], "agreement": {"margin": 0.03, "all methods": {"on_each_member's_sign": {"agree": 13, "disagree": 0}, "on_each_pair's_order": {"agree": 72, "disagree": 4, "too_close_to_tell": 2}}, "r²SCAN+rVV10 against r²SCAN": {"on_each_member's_sign": {"agree": 13, "disagree": 0}, "on_each_pair's_order": {"agree": 77, "disagree": 0, "too_close_to_tell": 1}, "mean_difference": -0.0438, "mean_absolute_difference_as_percent_of_the_mean_size": 5.1, "mean_absolute_difference_in_changes_between_members_as_percent_of_their_mean_size": 5.9}, "PBEsol against r²SCAN": {"on_each_member's_sign": {"agree": 13, "disagree": 0}, "on_each_pair's_order": {"agree": 74, "disagree": 3, "too_close_to_tell": 1}, "mean_difference": 0.152, "mean_absolute_difference_as_percent_of_the_mean_size": 13.9, "mean_absolute_difference_in_changes_between_members_as_percent_of_their_mean_size": 15.2}, "RPBE against r²SCAN": {"on_each_member's_sign": {"agree": 13, "disagree": 0}, "on_each_pair's_order": {"agree": 76, "disagree": 1, "too_close_to_tell": 1}, "mean_difference": 0.313, "mean_absolute_difference_as_percent_of_the_mean_size": 14.6, "mean_absolute_difference_in_changes_between_members_as_percent_of_their_mean_size": 8.6}}}, {"quantity": "the static binding energy of an interstitial guest to the vacancy, positive where they attract, in eV", "methods_and_checks": ["Calculated in VASP, in an ideal crystal, at r²SCAN's structures, which began from learned potentials' searches. The other methods are single points. We found no sound measurement for this sort of guest and host, so these values are unchecked."], "members": [{"member": "H", "r²SCAN": 0.76, "r²SCAN+rVV10": 0.78, "PBEsol": 0.73, "RPBE": 0.72}, {"member": "He", "r²SCAN": 2.65, "r²SCAN+rVV10": 2.7, "PBEsol": 2.61, "RPBE": 2.59}, {"member": "B", "r²SCAN": 1.29, "r²SCAN+rVV10": 1.34, "PBEsol": 1.35, "RPBE": 1.2}, {"member": "C", "r²SCAN": 1.49, "r²SCAN+rVV10": 1.52, "PBEsol": 1.43, "RPBE": 1.36}, {"member": "N", "r²SCAN": 1.13, "r²SCAN+rVV10": 1.18, "PBEsol": 1.26, "RPBE": 1.12}, {"member": "O", "r²SCAN": 2.0, "r²SCAN+rVV10": 2.03, "PBEsol": 2.03, "RPBE": 1.93}, {"member": "F", "r²SCAN": 3.02, "r²SCAN+rVV10": 3.09, "PBEsol": 3.13, "RPBE": 2.93}, {"member": "P", "note": "In the lowest interstitial at least one of the host's atoms has left its own site, which may take a high barrier. The values assume that such an atom stays near, though it may go off altogether and leave the guest with a vacancy. By the quicker settings, the guest in the undisturbed crystal lies about 0.3 eV higher, and would have a higher solution energy, a stronger binding to vacancies and perhaps a lower barrier, by up to that much. Its own record lists a doubt.", "r²SCAN": 4.96, "r²SCAN+rVV10": 5.12, "PBEsol": 5.45, "RPBE": 4.83}, {"member": "S", "note": "In the lowest interstitial at least one of the host's atoms has left its own site, which may take a high barrier. The values assume that such an atom stays near, though it may go off altogether and leave the guest with a vacancy. Its own record lists a doubt.", "r²SCAN": 4.94, "r²SCAN+rVV10": 5.09, "PBEsol": 5.46, "RPBE": 4.81}, {"member": "Cl", "r²SCAN": 4.83, "r²SCAN+rVV10": 4.98, "PBEsol": 5.37, "RPBE": 4.69}, {"member": "Ar", "note": "Its own record lists a doubt.", "r²SCAN": 4.59, "r²SCAN+rVV10": 4.75, "PBEsol": 5.15, "RPBE": 4.44}, {"member": "Br", "r²SCAN": 4.75, "r²SCAN+rVV10": 4.91, "PBEsol": 5.29, "RPBE": 4.62}, {"member": "I", "note": "Its own record lists a doubt.", "r²SCAN": 4.66, "r²SCAN+rVV10": 4.81, "PBEsol": 5.16, "RPBE": 4.52}], "agreement": {"margin": 0.03, "all methods": {"on_each_member's_sign": {"agree": 13, "disagree": 0}, "on_each_pair's_order": {"agree": 76, "disagree": 0, "too_close_to_tell": 2}}, "r²SCAN+rVV10 against r²SCAN": {"on_each_member's_sign": {"agree": 13, "disagree": 0}, "on_each_pair's_order": {"agree": 77, "disagree": 0, "too_close_to_tell": 1}, "mean_difference": 0.0946, "mean_absolute_difference_as_percent_of_the_mean_size": 3.0, "mean_absolute_difference_in_changes_between_members_as_percent_of_their_mean_size": 3.5}, "PBEsol against r²SCAN": {"on_each_member's_sign": {"agree": 13, "disagree": 0}, "on_each_pair's_order": {"agree": 76, "disagree": 0, "too_close_to_tell": 2}, "mean_difference": 0.258, "mean_absolute_difference_as_percent_of_the_mean_size": 8.8, "mean_absolute_difference_in_changes_between_members_as_percent_of_their_mean_size": 15.4}, "RPBE against r²SCAN": {"on_each_member's_sign": {"agree": 13, "disagree": 0}, "on_each_pair's_order": {"agree": 77, "disagree": 0, "too_close_to_tell": 1}, "mean_difference": -0.101, "mean_absolute_difference_as_percent_of_the_mean_size": 3.2, "mean_absolute_difference_in_changes_between_members_as_percent_of_their_mean_size": 2.6}}}]}